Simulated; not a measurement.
{"material": "Pm-3m LuMg(110) on Pnma GeS(001)", "family": "metals on semiconductors and insulators", "design": {"substrate": "GeS", "film": "LuMg", "fit": 1}, "method": "One abrupt interface between two stoichiometric slabs in vacuum, at 0 K, with the film strained to the substrate. Indices are on the axes of each space group's standard setting. Each crystal was relaxed beforehand in r²SCAN+rVV10 in VASP. The learned potential PET-MAD ranked its faces and endings, and with D3 chose the arrangement, and but for magnetic metals and some other magnets set the film's thinning and inner displacements and each slab's far face, which DFT holds as they are. r²SCAN+rVV10 in our DFT code (PAW, 480 eV, dipole correction) relaxed up to 6 Å on each side of the interface, and the same atoms of each slab alone, for up to three pairs of endings. The values are those of the pair with the highest work of separation less the cost of its two cuts, which is the potential's less what the bare slabs gain in DFT. Band edges are those of the unstrained bulk crystals in HSE06, plus any spin–orbit shift from r²SCAN in VASP, lined up by the atoms' potentials in each slab's middle, and followed to the interface along any field there.", "check_against_measurements": {"summary": "The barriers were compared with published measurements on 249 pairs, whatever face was measured and with a pair's two barriers related by its measured gap, and were 0.45 eV off for electrons and 0.53 for holes (root mean square), with the largest misses on wide gaps. Their differences between two substrates under one metal beat predicting none, though for electrons only narrowly without the gaps of over 5 eV, but those between two metals on one substrate didn't: they were 0.44 eV off against 0.38, though 70% of those measured at 0.2 eV or more had the right sign. The works were compared with those of 62 pairs, mostly from liquid drops on ceramics or glass and then raised by 28% (the median by which the solid metals' calculated surface energies exceed their liquids' measured surface tensions), and were 0.76 J/m² too high on average, most of all on nitrides, SiC and diamond, and their differences were worse than predicting none (1.04 against 0.54 J/m²). The dipole is unchecked. Where two metals' barriers were calculated to differ by 0.65 eV or more, the measured difference was typically a third of that, so a ranking of metals is the calculation's, and may not hold in real contacts. The 25 electron barriers that were calculated at 0.6 eV or less, with 1.5 eV or more for holes, were 0.5 eV too low on average. About a fifth of the library was added after this comparison: most of its magnets, ordered alloys and semimetals, every crystal of over 24 atoms, and those with Pr, Nd or a noble gas. Eleven electron barriers with those metals, seven of them Cr's, were then 0.77 eV off, or 0.43 without Cr on BN, which was 2.2 eV too low. Three more were stopped unfinished.", "properties": {"electron barrier": {"bar": "missed, with an error in a change of substrate of 0.63 eV, against a bar of 0.40 and 1.31 for predicting no change", "least_change_taken_as_resolved": "0.65 eV"}, "hole barrier": {"bar": "missed, with an error in a change of substrate of 0.80 eV, against a bar of 0.40 and 1.71 for predicting no change", "least_change_taken_as_resolved": "0.8 eV"}}, "failed": {"a barrier's change between two metals on one substrate": "an error of 0.44 eV, against a bar of 0.40 and 0.38 for predicting no change", "work of separation": "an error in a change of 1.04 J/m², against a bar of 0.45 and 0.54 for predicting no change"}}, "known_limit": "Against measurements of liquid metals on crystals with a gap, this method's works of separation did worse than predicting no change. They are those of ideal, clean faces, and can be many times the measured ones, above all on diamond, SiC and nitrides. Where our DFT code holds a lanthanide's 4f shell in the core, it uses pslibrary's PAW files with an added f projector. That projector was set by agreement with VASP, so a repeat in VASP isn't wholly independent.", "warnings": ["The 4f electrons of Lu are held in the core, as for a trivalent atom, by pslibrary's PAW files with an added f projector that was set by agreement with VASP.", "Nothing tests how far the two crystals would react in time, or whether this interface could be grown. Other faces, endings or oxygen contents can give very different values."], "caution": "Some of these results are doubtful; see the notes after them.", "substrate": {"formula": "GeS", "space_group": "Pnma", "lattice_lengths_A": [10.519, 3.602, 4.409], "face": "(001)", "cells_in_the_ending": 1, "outer_planes_before_relaxing": "Ge, S₂ at 1.6 Å, Ge at 2.2 Å", "on_the_relaxed_bare_face": "each element's outermost atom lies at a depth of 0.0 Å for Ge and 1.2 Å for S", "hse06_gap_eV": 1.69, "r2scan_rvv10_gap_without_spin_orbit_coupling_eV": 1.3, "spin_orbit_coupling_included": true, "bare_ionisation_energy_eV": 5.12, "bare_electron_affinity_eV": 3.43}, "film": {"formula": "LuMg", "space_group": "Pm-3m", "lattice_lengths_A": [3.71, 3.71, 3.71], "face": "(110)", "cells_in_the_ending": 1, "outer_planes_before_relaxing": "LuMg, LuMg at 2.6 Å", "on_the_relaxed_bare_face": "each element's outermost atom lies at a depth of 0.0 Å for Mg and 0.4 Å for Lu", "note": "The lattice lengths are the unstrained crystal's, and the bare levels the strained film's.", "bare_work_function_eV": 3.91}, "fit": "2 cells of LuMg(110) on 1 of GeS(001), with [001] along [010], in 37.9 Å² and 60 atoms; the film is strained by +0.2% and −2.9% in the plane and +1.1% along its normal", "values": {"electron_barrier_eV": 1.04, "hole_barrier_eV": 0.65, "work_of_separation_J_per_m2": 2.73, "shortest_distance_across_A": 2.41, "interface_dipole_eV": -0.56}, "standard_errors": {}, "definitions": {"electron_barrier_eV": "The substrate's conduction edge less the Fermi level.", "hole_barrier_eV": "The Fermi level less the substrate's valence edge.", "work_of_separation_J_per_m2": "The energy to part the interface into two relaxed slabs, with the film still strained.", "shortest_distance_across_A": "The shortest distance between an atom of the substrate and one of the film.", "interface_dipole_eV": "How far joining raises the film's levels against the substrate's, from where a common vacuum level puts them."}, "search": ["the learned potential PET-MAD, with D3's dispersion, relaxed 32 placings, and has a work of separation of 2.58 J/m² for this one", "GeS ends, before relaxing and in one cell of its face, in Ge, S₂ at 1.6 Å, Ge at 2.2 Å", "LuMg ends, before relaxing and in one cell of its face, in LuMg, LuMg at 2.6 Å"], "other_endings": [], "bonding": "shortest distance across 2.41 Å (Mg–S, the film's atom first); contacts within 1.17 times their covalent radii and 0.7 Å of both atoms' shortest: Mg–S 7.9 per nm² at 2.41–2.48 Å, Lu–S 10.6 per nm² at 2.48–2.62 Å, Lu–Ge 7.9 per nm² at 2.72–3.04 Å, Mg–Ge 2.6 per nm² at 2.86 Å", "structure": {"cell_A": [[3.602, 0.0, 0.0], [0.0, 10.519, 0.0], [0.0, 0.0, 48.0]], "symbols": "Ge S S Ge Ge S S Ge Ge S S Ge Ge S S Ge Ge S S Ge Ge S S Ge Ge S S Ge Ge S S Ge Ge S S Ge Ge S S Ge Lu Mg Lu Mg Lu Mg Lu Mg Lu Mg Lu Mg Lu Mg Lu Mg Lu Mg Lu Mg", "substrate_atoms": 40, "positions_from_the_learned_potential_A": [[2.71, 0.47, 6.95], [0.91, 1.48, 8.22], [2.7, 8.92, 8.23], [0.9, 3.92, 8.7], [0.9, 9.25, 9.82], [2.7, 3.63, 10.28], [0.9, 6.89, 10.41], [2.71, 1.26, 11.01], [2.7, 6.58, 12.0], [0.91, 1.61, 12.6], [2.7, 8.92, 12.71], [0.9, 3.96, 13.26], [0.9, 9.22, 14.3], [2.7, 3.66, 14.85], [0.9, 6.85, 14.91], [2.7, 1.3, 15.46], [2.7, 6.56, 16.51], [0.9, 1.59, 17.06], [2.7, 8.92, 17.12], [0.9, 3.96, 17.66], [0.9, 9.22, 18.71], [2.7, 3.66, 19.26], [0.9, 6.85, 19.32], [2.7, 1.3, 19.87], [2.7, 6.56, 20.92], [0.9, 1.59, 21.46], [2.7, 8.92, 21.53], [0.9, 3.96, 22.07], [0.9, 9.22, 23.12], [2.7, 3.76, 23.72], [0.9, 6.77, 23.79], [2.7, 1.49, 24.35], [2.7, 6.62, 25.36], [0.9, 1.8, 25.98], [2.7, 8.92, 25.81], [0.89, 3.52, 27.66], [0.9, 9.82, 27.21], [2.69, 0.72, 28.84], [0.89, 8.12, 29.24], [2.69, 5.12, 27.55], [0.89, 0.22, 40.79], [2.69, 8.11, 41.05], [0.89, 8.11, 38.4], [2.69, 0.22, 38.24], [0.89, 0.22, 35.7], [2.69, 8.11, 35.7], [0.89, 8.08, 33.31], [2.69, 0.16, 33.11], [0.89, 0.09, 30.51], [2.69, 7.99, 30.85], [0.89, 5.48, 40.79], [2.69, 2.85, 41.05], [0.89, 2.85, 38.4], [2.69, 5.48, 38.24], [0.89, 5.48, 35.7], [2.69, 2.85, 35.7], [0.89, 2.85, 32.94], [2.69, 5.51, 32.76], [0.89, 5.53, 29.88], [2.69, 2.89, 30.04]], "relaxed_positions_A": [[2.71, 0.47, 6.95], [0.91, 1.48, 8.22], [2.7, 8.92, 8.23], [0.9, 3.92, 8.7], [0.9, 9.25, 9.82], [2.7, 3.63, 10.28], [0.9, 6.89, 10.41], [2.71, 1.26, 11.01], [2.7, 6.58, 12.0], [0.91, 1.61, 12.6], [2.7, 8.92, 12.71], [0.9, 3.96, 13.26], [0.9, 9.22, 14.3], [2.7, 3.66, 14.85], [0.9, 6.85, 14.91], [2.7, 1.3, 15.46], [2.7, 6.56, 16.51], [0.9, 1.59, 17.06], [2.7, 8.92, 17.12], [0.9, 3.96, 17.66], [0.9, 9.22, 18.71], [2.7, 3.66, 19.26], [0.9, 6.85, 19.32], [2.7, 1.3, 19.87], [2.7, 6.56, 20.92], [0.9, 1.59, 21.46], [2.7, 8.92, 21.53], [0.9, 3.96, 22.07], [0.9, 9.22, 23.12], [2.7, 3.68, 23.69], [0.9, 6.85, 23.77], [2.7, 1.31, 24.26], [2.7, 6.56, 25.38], [0.9, 1.66, 25.86], [2.7, 9.07, 25.91], [0.9, 4.79, 27.28], [0.9, 10.11, 27.09], [2.7, 1.5, 28.97], [0.9, 8.15, 29.76], [2.7, 4.89, 28.83], [0.91, 0.54, 41.39], [2.71, 8.43, 41.66], [0.9, 8.43, 39.0], [2.71, 0.54, 38.85], [0.9, 0.54, 36.3], [2.71, 8.43, 36.3], [0.9, 8.46, 33.86], [2.71, 0.52, 33.22], [0.9, 0.2, 30.06], [2.7, 8.32, 31.35], [0.91, 5.8, 41.39], [2.71, 3.17, 41.66], [0.9, 3.17, 39.0], [2.71, 5.8, 38.85], [0.9, 5.8, 36.3], [2.71, 3.17, 36.3], [0.9, 3.2, 33.69], [2.7, 5.87, 33.52], [0.9, 5.7, 30.7], [2.7, 2.98, 30.96]], "largest_force_eV_per_A": 0.053}, "notes_on_the_results": {"warnings": ["The joined cell has rearranged, moving an atom of S in GeS by 2.3 Å, and another search could end elsewhere.", "The crystals have begun to react or mix, and the values include that. These atoms have lost at least half of their shortest bonds to their own crystal, and are bonded to the other: 2 Ge of GeS (from S to Lu) and 2 S of GeS (from Ge to Mg)."]}, "run_times": ["structure search with the learned potential PET-MAD and D3 (60 atoms): 175 s on 16 vCPUs (AMD EPYC).", "r²SCAN+rVV10 potentials and edges of a bulk crystal in our DFT code (8 atoms): 6 s on 16 vCPUs (Intel Xeon).", "HSE06 band edges of a bulk crystal in our DFT code (8 atoms): 6 s on 16 vCPUs (AMD EPYC).", "r²SCAN+rVV10 relaxation of a slab in our DFT code, 3 runs (20 to 60 atoms): 76 to 2,697 s each on 16 vCPUs (AMD EPYC, Intel Xeon).", "r²SCAN+rVV10 single point of a slab in our DFT code, 2 runs (20 to 60 atoms): 41 to 796 s each on 16 vCPUs (Intel Xeon).", "r²SCAN+rVV10 relaxation of a slab in our DFT code (40 atoms): 37 s on 16 vCPUs (AMD EPYC).", "r²SCAN+rVV10 single point of a slab in our DFT code (40 atoms): 41 s on 16 vCPUs (AMD EPYC)."]}